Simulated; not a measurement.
{"material": "P-3m1 Ta₂C(0001) on P6₃/mmc MoTe₂(0001)", "family": "metals on semiconductors and insulators", "design": {"substrate": "MoTe2", "film": "Ta2C", "fit": 1}, "method": "One abrupt interface between two stoichiometric slabs in vacuum, at 0 K, with the film strained to the substrate. Indices are on the axes of each space group's standard setting. Each crystal was relaxed beforehand in r²SCAN+rVV10 in VASP. The learned potential PET-MAD ranked its faces and endings, and with D3 chose the arrangement, and but for magnetic metals and some other magnets set the film's thinning and inner displacements and each slab's far face, which DFT holds as they are. r²SCAN+rVV10 in our DFT code (PAW, 480 eV, dipole correction) relaxed up to 6 Å on each side of the interface, and the same atoms of each slab alone, for up to three pairs of endings. The values are those of the pair with the highest work of separation less the cost of its two cuts, which is the potential's less what the bare slabs gain in DFT. Band edges are those of the unstrained bulk crystals in HSE06, plus any spin–orbit shift from r²SCAN in VASP, lined up by the atoms' potentials in each slab's middle, and followed to the interface along any field there.", "check_against_measurements": {"summary": "The barriers were compared with published measurements on 249 pairs, whatever face was measured and with a pair's two barriers related by its measured gap, and were 0.45 eV off for electrons and 0.53 for holes (root mean square), with the largest misses on wide gaps. Their differences between two substrates under one metal beat predicting none, though for electrons only narrowly without the gaps of over 5 eV, but those between two metals on one substrate didn't: they were 0.44 eV off against 0.38, though 70% of those measured at 0.2 eV or more had the right sign. The works were compared with those of 62 pairs, mostly from liquid drops on ceramics or glass and then raised by 28% (the median by which the solid metals' calculated surface energies exceed their liquids' measured surface tensions), and were 0.76 J/m² too high on average, most of all on nitrides, SiC and diamond, and their differences were worse than predicting none (1.04 against 0.54 J/m²). The dipole is unchecked. Where two metals' barriers were calculated to differ by 0.65 eV or more, the measured difference was typically a third of that, so a ranking of metals is the calculation's, and may not hold in real contacts. The 25 electron barriers that were calculated at 0.6 eV or less, with 1.5 eV or more for holes, were 0.5 eV too low on average. About a fifth of the library was added after this comparison: most of its magnets, ordered alloys and semimetals, every crystal of over 24 atoms, and those with Pr, Nd or a noble gas. Eleven electron barriers with those metals, seven of them Cr's, were then 0.77 eV off, or 0.43 without Cr on BN, which was 2.2 eV too low. Three more were stopped unfinished.", "properties": {"electron barrier": {"bar": "missed, with an error in a change of substrate of 0.63 eV, against a bar of 0.40 and 1.31 for predicting no change", "least_change_taken_as_resolved": "0.65 eV"}, "hole barrier": {"bar": "missed, with an error in a change of substrate of 0.80 eV, against a bar of 0.40 and 1.71 for predicting no change", "least_change_taken_as_resolved": "0.8 eV"}}, "failed": {"a barrier's change between two metals on one substrate": "an error of 0.44 eV, against a bar of 0.40 and 0.38 for predicting no change", "work of separation": "an error in a change of 1.04 J/m², against a bar of 0.45 and 0.54 for predicting no change"}}, "known_limit": "Against measurements of liquid metals on crystals with a gap, this method's works of separation did worse than predicting no change. They are those of ideal, clean faces, and can be many times the measured ones, above all on diamond, SiC and nitrides.", "warnings": ["Nothing tests how far the two crystals would react in time, or whether this interface could be grown. Other faces, endings or oxygen contents can give very different values."], "substrate": {"formula": "MoTe2", "space_group": "P6_3/mmc", "lattice_lengths_A": [3.546, 3.546, 14.239], "face": "(0001)", "cells_in_the_ending": 1, "outer_planes_before_relaxing": "Te, Mo at 1.8 Å", "on_the_relaxed_bare_face": "each element's outermost atom lies at a depth of 0.0 Å for Te and 1.8 Å for Mo", "hse06_gap_eV": 1.21, "r2scan_rvv10_gap_without_spin_orbit_coupling_eV": 0.9, "spin_orbit_coupling_included": true, "bare_ionisation_energy_eV": 5.14, "bare_electron_affinity_eV": 3.93}, "film": {"formula": "Ta2C", "space_group": "P-3m1", "lattice_lengths_A": [3.103, 3.103, 4.935], "face": "(0001)", "cells_in_the_ending": 1, "outer_planes_before_relaxing": "Ta, C at 1.3 Å, Ta at 2.5 Å", "on_the_relaxed_bare_face": "each element's outermost atom lies at a depth of 0.0 Å for Ta and 1.2 Å for C", "note": "The lattice lengths are the unstrained crystal's, and the bare levels the strained film's.", "bare_work_function_eV": 5.06}, "fit": "4 cells of Ta₂C(0001) on 3 of MoTe₂(0001), with [2-1-10] along [1-100], in 32.7 Å² and 72 atoms; the film is strained by −1.0% and −1.0% in the plane and +0.8% along its normal", "values": {"electron_barrier_eV": 0.41, "hole_barrier_eV": 0.8, "work_of_separation_J_per_m2": 1.71, "shortest_distance_across_A": 2.84, "interface_dipole_eV": 0.72}, "standard_errors": {}, "definitions": {"electron_barrier_eV": "The substrate's conduction edge less the Fermi level.", "hole_barrier_eV": "The Fermi level less the substrate's valence edge.", "work_of_separation_J_per_m2": "The energy to part the interface into two relaxed slabs, with the film still strained.", "shortest_distance_across_A": "The shortest distance between an atom of the substrate and one of the film.", "interface_dipole_eV": "How far joining raises the film's levels against the substrate's, from where a common vacuum level puts them."}, "search": ["the learned potential PET-MAD, with D3's dispersion, relaxed 32 placings, and has a work of separation of 2.11 J/m² for this one", "MoTe₂ ends, before relaxing and in one cell of its face, in Te, Mo at 1.8 Å", "Ta₂C ends, before relaxing and in one cell of its face, in Ta, C at 1.3 Å, Ta at 2.5 Å"], "other_endings": [], "bonding": "shortest distance across 2.84 Å (Ta–Te, the film's atom first); contacts within 1.17 times their covalent radii and 0.7 Å of both atoms' shortest: Ta–Te 21.4 per nm² at 2.84–2.97 Å", "structure": {"cell_A": [[0.0, 6.142, 0.0], [-5.319, -3.071, 0.0], [0.0, 0.0, 53.76]], "symbols": "Te Mo Te Te Mo Te Te Mo Te Te Mo Te Te Mo Te Te Mo Te Te Mo Te Te Mo Te Te Mo Te Te Mo Te Te Mo Te Te Mo Te Ta C Ta Ta C Ta Ta C Ta Ta C Ta Ta C Ta Ta C Ta Ta C Ta Ta C Ta Ta C Ta Ta C Ta Ta C Ta Ta C Ta", "substrate_atoms": 36, "positions_from_the_learned_potential_A": [[-1.78, 1.02, 6.99], [-3.55, 2.05, 8.78], [-1.78, 1.02, 10.58], [-3.55, 2.05, 14.05], [-1.77, 1.02, 15.85], [-3.55, 2.05, 17.64], [-1.77, 1.02, 21.17], [-3.55, 2.05, 22.97], [-1.77, 1.02, 24.76], [-3.5, 2.05, 28.18], [-1.93, 0.91, 30.03], [-3.5, 2.05, 32.0], [-3.55, -2.05, 6.99], [-0.01, 2.05, 8.78], [-3.55, -2.05, 10.58], [0.0, 2.05, 14.05], [-3.55, -2.05, 15.85], [0.0, 2.05, 17.64], [-3.55, -2.05, 21.17], [0.0, 2.05, 22.97], [-3.55, -2.05, 24.76], [-5.28, -1.02, 28.41], [-3.3, 3.98, 30.03], [-5.28, -1.02, 31.55], [-0.0, 4.09, 6.99], [-1.78, -1.02, 8.78], [-0.01, 4.09, 10.58], [-1.77, 5.12, 14.05], [0.0, 4.09, 15.85], [-1.77, 5.12, 17.64], [0.0, 4.09, 21.17], [-1.77, 5.12, 22.97], [0.0, 4.09, 24.76], [-1.73, 5.12, 28.18], [-5.28, 1.26, 30.03], [-1.73, 5.12, 32.02], [-1.72, 5.12, 46.77], [-3.49, -1.02, 45.49], [-2.6, 0.51, 44.22], [-1.72, 5.12, 41.8], [-3.49, -1.02, 40.53], [-2.61, 0.51, 39.26], [-1.73, 5.11, 36.84], [-3.5, -1.02, 35.57], [-2.62, 0.52, 34.33], [-1.72, 2.05, 46.77], [-3.49, 2.05, 45.49], [-2.6, 3.58, 44.22], [-1.72, 2.05, 41.8], [-3.49, 2.05, 40.53], [-2.61, 3.58, 39.26], [-1.73, 2.04, 36.84], [-3.5, 2.05, 35.59], [-2.63, 3.58, 34.33], [-4.38, 3.58, 46.77], [-0.83, 0.51, 45.49], [-5.26, -1.02, 44.22], [-4.38, 3.59, 41.8], [-0.83, 0.51, 40.53], [-5.27, -1.02, 39.26], [-4.39, 3.58, 36.83], [-0.84, 0.51, 35.57], [-5.28, -1.02, 34.33], [-4.38, 0.51, 46.77], [-0.83, 3.58, 45.49], [-5.26, 2.05, 44.22], [-4.38, 0.51, 41.8], [-0.83, 3.58, 40.53], [-5.27, 2.05, 39.26], [-4.39, 0.51, 36.83], [-0.85, 3.58, 35.57], [-5.27, 2.04, 34.33]], "relaxed_positions_A": [[-1.78, 1.02, 6.99], [-3.55, 2.05, 8.78], [-1.78, 1.02, 10.58], [-3.55, 2.05, 14.05], [-1.77, 1.02, 15.85], [-3.55, 2.05, 17.64], [-1.77, 1.02, 21.17], [-3.55, 2.05, 22.97], [-1.77, 1.02, 24.76], [-3.52, 2.04, 28.15], [-1.98, 0.9, 30.04], [-3.52, 2.05, 32.0], [-3.55, -2.05, 6.99], [-0.01, 2.05, 8.78], [-3.55, -2.05, 10.58], [0.0, 2.05, 14.05], [-3.55, -2.05, 15.85], [0.0, 2.05, 17.64], [-3.55, -2.05, 21.17], [0.0, 2.05, 22.97], [-3.55, -2.05, 24.76], [-5.3, -1.02, 28.41], [-3.31, 3.95, 30.03], [-5.29, -1.02, 31.53], [-0.0, 4.09, 6.99], [-1.78, -1.02, 8.78], [-0.01, 4.09, 10.58], [-1.77, 5.12, 14.05], [0.0, 4.09, 15.85], [-1.77, 5.12, 17.64], [0.0, 4.09, 21.17], [-1.77, 5.12, 22.97], [0.0, 4.09, 24.76], [-1.75, 5.12, 28.16], [-5.28, 1.28, 30.03], [-1.75, 5.11, 32.01], [-1.72, 5.12, 46.81], [-3.49, -1.02, 45.53], [-2.61, 0.52, 44.26], [-1.72, 5.13, 41.84], [-3.5, -1.02, 40.57], [-2.61, 0.52, 39.31], [-1.73, 5.12, 36.87], [-3.51, -1.02, 35.62], [-2.61, 0.49, 34.35], [-1.72, 2.05, 46.81], [-3.49, 2.05, 45.53], [-2.61, 3.59, 44.26], [-1.72, 2.06, 41.84], [-3.5, 2.06, 40.57], [-2.61, 3.59, 39.31], [-1.73, 2.05, 36.86], [-3.5, 2.05, 35.59], [-2.6, 3.6, 34.35], [-4.38, 3.59, 46.81], [-0.83, 0.52, 45.53], [-5.27, -1.02, 44.26], [-4.38, 3.59, 41.84], [-0.84, 0.52, 40.57], [-5.27, -1.02, 39.31], [-4.39, 3.58, 36.86], [-0.84, 0.52, 35.61], [-5.28, -1.02, 34.37], [-4.38, 0.52, 46.81], [-0.83, 3.59, 45.53], [-5.27, 2.05, 44.26], [-4.38, 0.52, 41.84], [-0.84, 3.59, 40.57], [-5.27, 2.05, 39.31], [-4.39, 0.52, 36.86], [-0.84, 3.58, 35.61], [-5.3, 2.05, 34.35]], "largest_force_eV_per_A": 0.029}, "run_times": ["structure search with the learned potential PET-MAD and D3 (72 atoms): 122 s on 16 vCPUs (AMD EPYC).", "r²SCAN+rVV10 potentials and edges of a bulk crystal in our DFT code (6 atoms): 4 s on 16 vCPUs (AMD EPYC).", "HSE06 band edges of a bulk crystal in our DFT code (6 atoms): 31 s on 16 vCPUs (Intel Xeon).", "r²SCAN+rVV10 relaxation of a slab in our DFT code, 3 runs (36 to 72 atoms): 60 to 417 s each on 16 vCPUs (Intel Xeon).", "r²SCAN+rVV10 single point of a slab in our DFT code, 3 runs (36 to 72 atoms): 62 to 202 s each on 16 vCPUs (Intel Xeon)."]}